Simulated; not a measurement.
{"series": "Wet etching by HF₂⁻, with 1 further water molecule: Si–SiH₃, with OH or SiH₃ on the centre", "what_changes": "the number of SiH₃ groups on the centre", "about": "These values are gathered from the members' own records, and the series may have further members that aren't given here. A pair of members is compared in the methods that have both. The methods disagree on it if two put it in opposite orders, each by more than any stated margin, and it's otherwise too close to tell if one is within that margin. Signs are counted likewise. A percentage is null where the mean size is within the margin. Agreement between methods doesn't show that they're right.", "quantities": [{"quantity": "the free-energy barrier at 25 °C, in kJ/mol, as the largest rise from the separate reactants, their complex or an intermediate", "methods_and_checks": ["Each cluster is a free molecule, whose name gives the bond that breaks after a dash, or as atoms 1 and 2 of its SMILES, and one step's rate isn't a film's etch rate. The functionals' values are def2-TZVPD single points by PySCF 2.15.1, in SMD water unless another continuum is named, on B3LYP-D4's structures, which a learned potential proposed, and with B3LYP-D4's vibrations. Any CCSD(T) is Psi4 1.11's DLPNO, with MP2's correction to the basis limit and ωB97M-V's solvation. The separate reactants are the cluster alone, and the etchant with its waters, each at 1 mol/L but for water, which is pure. Every method's barrier is along the path whose top is the lowest found by ωB97M-V, though it may start from a minimum beside that path, and every method's highest free energy is on that same path, which needn't be the lowest by the other methods. These calculations missed their check against measurements. ωB97M-V's barriers are 13 kJ/mol (17%) off on average for molecules in water, and order 49 of 53 clearly different pairs rightly, but its differences are about as far off as the measured ones are large. Against films' etch rates it's 27 kJ/mol (30%) off for Si, Ge and their compounds, and 44 (54%) too low for metals' oxides. It orders only 24 of 35 clear pairs of films rightly, and wrongly makes nitride faster than silica in dilute HF, and Ge slower than Si in H₂O₂.", "The continuum alone hydrates a small ion too weakly, so with few waters the separate reactants lie too high, by tens of kJ/mol where there are none, and the levels above them are too low. The barrier can still be much higher, with so little water to carry a proton or hydrate the group that leaves."], "members": [{"member": "Si(OH)₃–SiH₃", "note": "Associative.", "ωB97M-V": 48.3, "PBE0-D3(BJ)": 55.2, "r²SCAN-D4": 52.9, "LC-ωPBE-D3(BJ)": 74.0, "CCSD(T)": 51.4, "ωB97M-V in C-PCM": 44.3}, {"member": "Si(SiH₃)(OH)₂–SiH₃", "note": "Associative. Its record lists a doubt.", "ωB97M-V": 51.7, "PBE0-D3(BJ)": 58.5, "r²SCAN-D4": 54.8, "LC-ωPBE-D3(BJ)": 77.1, "CCSD(T)": 57.2, "ωB97M-V in C-PCM": 47.8}, {"member": "Si(SiH₃)₂(OH)–SiH₃", "note": "Associative. Its record lists a doubt.", "ωB97M-V": 73.9, "PBE0-D3(BJ)": 83.1, "r²SCAN-D4": 77.0, "LC-ωPBE-D3(BJ)": 98.9, "CCSD(T)": 82.1, "ωB97M-V in C-PCM": 69.4}], "agreement": {"margin": 4.0, "all methods": {"on_each_member's_sign": {"agree": 3, "disagree": 0}, "on_each_pair's_order": {"agree": 2, "disagree": 0, "too_close_to_tell": 1}}, "PBE0-D3(BJ) against ωB97M-V": {"on_each_member's_sign": {"agree": 3, "disagree": 0}, "on_each_pair's_order": {"agree": 2, "disagree": 0, "too_close_to_tell": 1}, "mean_difference": 7.63, "mean_absolute_difference_as_percent_of_the_mean_size": 13.2, "mean_absolute_difference_in_changes_between_members_as_percent_of_their_mean_size": 9.4}, "r²SCAN-D4 against ωB97M-V": {"on_each_member's_sign": {"agree": 3, "disagree": 0}, "on_each_pair's_order": {"agree": 2, "disagree": 0, "too_close_to_tell": 1}, "mean_difference": 3.6, "mean_absolute_difference_as_percent_of_the_mean_size": 6.2, "mean_absolute_difference_in_changes_between_members_as_percent_of_their_mean_size": 5.9}, "LC-ωPBE-D3(BJ) against ωB97M-V": {"on_each_member's_sign": {"agree": 3, "disagree": 0}, "on_each_pair's_order": {"agree": 2, "disagree": 0, "too_close_to_tell": 1}, "mean_difference": 25.4, "mean_absolute_difference_as_percent_of_the_mean_size": 43.8, "mean_absolute_difference_in_changes_between_members_as_percent_of_their_mean_size": 2.7}, "CCSD(T) against ωB97M-V": {"on_each_member's_sign": {"agree": 3, "disagree": 0}, "on_each_pair's_order": {"agree": 2, "disagree": 0, "too_close_to_tell": 1}, "mean_difference": 5.6, "mean_absolute_difference_as_percent_of_the_mean_size": 9.7, "mean_absolute_difference_in_changes_between_members_as_percent_of_their_mean_size": 19.9}, "ωB97M-V in C-PCM against ωB97M-V": {"on_each_member's_sign": {"agree": 3, "disagree": 0}, "on_each_pair's_order": {"agree": 2, "disagree": 0, "too_close_to_tell": 1}, "mean_difference": -4.13, "mean_absolute_difference_as_percent_of_the_mean_size": 7.1, "mean_absolute_difference_in_changes_between_members_as_percent_of_their_mean_size": 2.3}}}, {"quantity": "the path's highest free energy above the separate reactants at 25 °C, in kJ/mol", "methods_and_checks": ["Each cluster is a free molecule, whose name gives the bond that breaks after a dash, or as atoms 1 and 2 of its SMILES, and one step's rate isn't a film's etch rate. The functionals' values are def2-TZVPD single points by PySCF 2.15.1, in SMD water unless another continuum is named, on B3LYP-D4's structures, which a learned potential proposed, and with B3LYP-D4's vibrations. Any CCSD(T) is Psi4 1.11's DLPNO, with MP2's correction to the basis limit and ωB97M-V's solvation. The separate reactants are the cluster alone, and the etchant with its waters, each at 1 mol/L but for water, which is pure. Every method's barrier is along the path whose top is the lowest found by ωB97M-V, though it may start from a minimum beside that path, and every method's highest free energy is on that same path, which needn't be the lowest by the other methods. These calculations missed their check against measurements. ωB97M-V's barriers are 13 kJ/mol (17%) off on average for molecules in water, and order 49 of 53 clearly different pairs rightly, but its differences are about as far off as the measured ones are large. Against films' etch rates it's 27 kJ/mol (30%) off for Si, Ge and their compounds, and 44 (54%) too low for metals' oxides. It orders only 24 of 35 clear pairs of films rightly, and wrongly makes nitride faster than silica in dilute HF, and Ge slower than Si in H₂O₂.", "The continuum alone hydrates a small ion too weakly, so with few waters the separate reactants lie too high, by tens of kJ/mol where there are none, and the levels above them are too low. The barrier can still be much higher, with so little water to carry a proton or hydrate the group that leaves."], "members": [{"member": "Si(OH)₃–SiH₃", "ωB97M-V": 48.3, "PBE0-D3(BJ)": 55.2, "r²SCAN-D4": 50.5, "LC-ωPBE-D3(BJ)": 74.0, "CCSD(T)": 51.4, "ωB97M-V in C-PCM": 44.3}, {"member": "Si(SiH₃)(OH)₂–SiH₃", "ωB97M-V": 51.7, "PBE0-D3(BJ)": 58.5, "r²SCAN-D4": 53.1, "LC-ωPBE-D3(BJ)": 77.1, "CCSD(T)": 57.2, "ωB97M-V in C-PCM": 47.8}, {"member": "Si(SiH₃)₂(OH)–SiH₃", "ωB97M-V": 73.9, "PBE0-D3(BJ)": 83.1, "r²SCAN-D4": 77.0, "LC-ωPBE-D3(BJ)": 98.9, "CCSD(T)": 82.1, "ωB97M-V in C-PCM": 69.4}], "agreement": {"margin": 4.0, "all methods": {"on_each_member's_sign": {"agree": 3, "disagree": 0}, "on_each_pair's_order": {"agree": 2, "disagree": 0, "too_close_to_tell": 1}}, "PBE0-D3(BJ) against ωB97M-V": {"on_each_member's_sign": {"agree": 3, "disagree": 0}, "on_each_pair's_order": {"agree": 2, "disagree": 0, "too_close_to_tell": 1}, "mean_difference": 7.63, "mean_absolute_difference_as_percent_of_the_mean_size": 13.2, "mean_absolute_difference_in_changes_between_members_as_percent_of_their_mean_size": 9.4}, "r²SCAN-D4 against ωB97M-V": {"on_each_member's_sign": {"agree": 3, "disagree": 0}, "on_each_pair's_order": {"agree": 2, "disagree": 0, "too_close_to_tell": 1}, "mean_difference": 2.23, "mean_absolute_difference_as_percent_of_the_mean_size": 3.9, "mean_absolute_difference_in_changes_between_members_as_percent_of_their_mean_size": 6.6}, "LC-ωPBE-D3(BJ) against ωB97M-V": {"on_each_member's_sign": {"agree": 3, "disagree": 0}, "on_each_pair's_order": {"agree": 2, "disagree": 0, "too_close_to_tell": 1}, "mean_difference": 25.4, "mean_absolute_difference_as_percent_of_the_mean_size": 43.8, "mean_absolute_difference_in_changes_between_members_as_percent_of_their_mean_size": 2.7}, "CCSD(T) against ωB97M-V": {"on_each_member's_sign": {"agree": 3, "disagree": 0}, "on_each_pair's_order": {"agree": 2, "disagree": 0, "too_close_to_tell": 1}, "mean_difference": 5.6, "mean_absolute_difference_as_percent_of_the_mean_size": 9.7, "mean_absolute_difference_in_changes_between_members_as_percent_of_their_mean_size": 19.9}, "ωB97M-V in C-PCM against ωB97M-V": {"on_each_member's_sign": {"agree": 3, "disagree": 0}, "on_each_pair's_order": {"agree": 2, "disagree": 0, "too_close_to_tell": 1}, "mean_difference": -4.13, "mean_absolute_difference_as_percent_of_the_mean_size": 7.1, "mean_absolute_difference_in_changes_between_members_as_percent_of_their_mean_size": 2.3}}}]}